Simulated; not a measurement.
{"material": "P6₃/mmc Cr₂AlC(0001) on P2/c LuTaO₄(010)", "family": "metals on semiconductors and insulators", "design": {"substrate": "LuTaO4", "film": "Cr2AlC", "fit": 1}, "method": "One abrupt interface between two stoichiometric slabs in vacuum, at 0 K, with the film strained to the substrate. Indices are on the axes of each space group's standard setting. Each crystal was relaxed beforehand in r²SCAN+rVV10 in VASP. The learned potential PET-MAD ranked its faces and endings, and with D3 chose the arrangement, and but for magnetic metals and some other magnets set the film's thinning and inner displacements and each slab's far face, which DFT holds as they are. r²SCAN+rVV10 in our DFT code (PAW, 480 eV, dipole correction) relaxed up to 6 Å on each side of the interface, and the same atoms of each slab alone, for up to three pairs of endings. The values are those of the pair with the highest work of separation less the cost of its two cuts, which is the potential's less what the bare slabs gain in DFT. Band edges are those of the unstrained bulk crystals in HSE06, plus any spin–orbit shift from r²SCAN in VASP, lined up by the atoms' potentials in each slab's middle, and followed to the interface along any field there.", "check_against_measurements": {"summary": "The barriers were compared with published measurements on 249 pairs, whatever face was measured and with a pair's two barriers related by its measured gap, and were 0.45 eV off for electrons and 0.53 for holes (root mean square), with the largest misses on wide gaps. Their differences between two substrates under one metal beat predicting none, though for electrons only narrowly without the gaps of over 5 eV, but those between two metals on one substrate didn't: they were 0.44 eV off against 0.38, though 70% of those measured at 0.2 eV or more had the right sign. The works were compared with those of 62 pairs, mostly from liquid drops on ceramics or glass and then raised by 28% (the median by which the solid metals' calculated surface energies exceed their liquids' measured surface tensions), and were 0.76 J/m² too high on average, most of all on nitrides, SiC and diamond, and their differences were worse than predicting none (1.04 against 0.54 J/m²). The dipole is unchecked. Where two metals' barriers were calculated to differ by 0.65 eV or more, the measured difference was typically a third of that, so a ranking of metals is the calculation's, and may not hold in real contacts. The 25 electron barriers that were calculated at 0.6 eV or less, with 1.5 eV or more for holes, were 0.5 eV too low on average. About a fifth of the library was added after this comparison: most of its magnets, ordered alloys and semimetals, every crystal of over 24 atoms, and those with Pr, Nd or a noble gas. Eleven electron barriers with those metals, seven of them Cr's, were then 0.77 eV off, or 0.43 without Cr on BN, which was 2.2 eV too low. Three more were stopped unfinished.", "properties": {"electron barrier": {"bar": "missed, with an error in a change of substrate of 0.63 eV, against a bar of 0.40 and 1.31 for predicting no change", "least_change_taken_as_resolved": "0.65 eV"}, "hole barrier": {"bar": "missed, with an error in a change of substrate of 0.80 eV, against a bar of 0.40 and 1.71 for predicting no change", "least_change_taken_as_resolved": "0.8 eV"}}, "failed": {"a barrier's change between two metals on one substrate": "an error of 0.44 eV, against a bar of 0.40 and 0.38 for predicting no change", "work of separation": "an error in a change of 1.04 J/m², against a bar of 0.45 and 0.54 for predicting no change"}}, "known_limit": "Against measurements of liquid metals on crystals with a gap, this method's works of separation did worse than predicting no change. They are those of ideal, clean faces, and can be many times the measured ones, above all on diamond, SiC and nitrides. Where our DFT code holds a lanthanide's 4f shell in the core, it uses pslibrary's PAW files with an added f projector. That projector was set by agreement with VASP, so a repeat in VASP isn't wholly independent.", "warnings": ["Cr₂AlC is taken to have no magnetic order, and so has no spin here, whether or not r²SCAN would give it a moment.", "The 4f electrons of Lu are held in the core, as for a trivalent atom, by pslibrary's PAW files with an added f projector that was set by agreement with VASP.", "Nothing tests how far the two crystals would react in time, or whether this interface could be grown. Other faces, endings or oxygen contents can give very different values."], "caution": "Some of these results are doubtful; see the notes after them.", "substrate": {"formula": "LuTaO4", "space_group": "P2/c", "lattice_lengths_A": [5.021, 5.373, 5.188], "face": "(010)", "cells_in_the_ending": 1, "outer_planes_before_relaxing": "O₂, Lu at 0.8 Å, Ta at 1.2 Å, O₂ at 1.9 Å", "on_the_relaxed_bare_face": "each element's outermost atom lies at a depth of 0.0 Å for O, 1.0 Å for Lu and 1.1 Å for Ta", "hse06_gap_eV": 5.71, "r2scan_rvv10_gap_without_spin_orbit_coupling_eV": 4.63, "spin_orbit_coupling_included": true, "bare_ionisation_energy_eV": 8.83, "bare_electron_affinity_eV": 3.13}, "film": {"formula": "Cr2AlC", "space_group": "P6_3/mmc", "lattice_lengths_A": [2.824, 2.824, 12.603], "face": "(0001)", "cells_in_the_ending": 1, "outer_planes_before_relaxing": "Cr, C at 1.1 Å, Cr at 2.1 Å", "on_the_relaxed_bare_face": "each element's outermost atom lies at a depth of 0.0 Å for Cr, 1.0 Å for C and 4.1 Å for Al", "note": "The lattice lengths are the unstrained crystal's, and the bare levels the strained film's.", "bare_work_function_eV": 4.7}, "fit": "11 cells of Cr₂AlC(0001) on 3 of LuTaO₄(010), with [1-100] along [100], in 77.7 Å² and 232 atoms; the film is strained by +4.5% and −2.1% in the plane and −0.9% along its normal", "values": {"electron_barrier_eV": 1.25, "hole_barrier_eV": 4.46, "work_of_separation_J_per_m2": 1.71, "shortest_distance_across_A": 1.91, "interface_dipole_eV": 0.32}, "standard_errors": {}, "definitions": {"electron_barrier_eV": "The substrate's conduction edge less the Fermi level.", "hole_barrier_eV": "The Fermi level less the substrate's valence edge.", "work_of_separation_J_per_m2": "The energy to part the interface into two relaxed slabs, with the film still strained.", "shortest_distance_across_A": "The shortest distance between an atom of the substrate and one of the film.", "interface_dipole_eV": "How far joining raises the film's levels against the substrate's, from where a common vacuum level puts them."}, "search": ["the learned potential PET-MAD, with D3's dispersion, relaxed 32 placings of 2 pairs of endings, and has a work of separation of 1.54 J/m² for this one", "LuTaO₄ ends, before relaxing and in one cell of its face, in O₂, Lu at 0.8 Å, Ta at 1.2 Å, O₂ at 1.9 Å", "Cr₂AlC ends, before relaxing and in one cell of its face, in Cr, C at 1.1 Å, Cr at 2.1 Å"], "other_endings": ["in the same DFT with Cr₂AlC ending in Al, Cr at 2.1 Å, which ranks 0.64 J/m² behind: electron barrier 0.68 eV, hole barrier 5.03 eV, dipole +0.74 eV and work of separation 1.02 J/m², with a bare work function of 4.54 eV for Cr₂AlC and Al–O nearest across (its joined cell's furthest atom, of O, moved 0.44 Å; less sure, for an unsettled relaxation)"], "bonding": "shortest distance across 1.91 Å (Cr–O, the film's atom first); contacts within 1.17 times their covalent radii and 0.7 Å of both atoms' shortest: Cr–O 12.9 per nm² at 1.91–2.29 Å, Cr–Lu 1.3 per nm² at 2.76 Å", "structure": {"cell_A": [[5.021, 0.0, 0.0], [1.585, 15.483, 0.0], [0.0, 0.0, 46.08]], "symbols": "O O Lu Ta O O O O Ta Lu O O O O Lu Ta O O O O Ta Lu O O O O Lu Ta O O O O Ta Lu O O O O Lu Ta O O O O Ta Lu O O O O Lu Ta O O O O Ta Lu O O O O Lu Ta O O O O Ta Lu O O O O Lu Ta O O O O Ta Lu O O O O Lu Ta O O O O Ta Lu O O O O Lu Ta O O O O Ta Lu O O O O Lu Ta O O O O Ta Lu O O O O Lu Ta O O O O Ta Lu O O O O Lu Ta O O O O Ta Lu O O Al Cr C Cr Al Cr C Cr Al Cr C Cr Al Cr C Cr Al Cr C Cr Al Cr C Cr Al Cr C Cr Al Cr C Cr Al Cr C Cr Al Cr C Cr Al Cr C Cr Al Cr C Cr Al Cr C Cr Al Cr C Cr Al Cr C Cr Al Cr C Cr Al Cr C Cr Al Cr C Cr Al Cr C Cr Al Cr C Cr Al Cr C Cr Al Cr C Cr", "substrate_atoms": 144, "positions_from_the_learned_potential_A": [[1.65, 2.39, 6.58], [3.64, 0.19, 6.58], [5.41, 3.87, 7.54], [2.64, 1.29, 7.67], [1.84, 5.21, 8.43], [3.97, 2.53, 8.43], [5.27, 15.45, 9.24], [1.6, 2.61, 9.24], [2.91, 3.87, 9.93], [5.15, 1.29, 10.29], [4.07, 3.03, 11.12], [1.74, 4.71, 11.11], [1.45, 2.11, 12.0], [3.83, 0.47, 12.0], [0.4, 3.87, 12.81], [2.64, 1.29, 13.19], [1.86, 5.16, 13.9], [3.95, 2.58, 13.9], [3.69, 0.0, 14.62], [1.6, 2.58, 14.62], [2.91, 3.87, 15.33], [5.15, 1.29, 15.71], [4.1, 3.05, 16.52], [1.72, 4.69, 16.52], [1.45, 2.11, 17.38], [3.83, 0.47, 17.38], [0.4, 3.87, 18.19], [2.64, 1.29, 18.56], [1.86, 5.16, 19.28], [3.95, 2.58, 19.28], [3.69, 0.0, 19.99], [1.6, 2.58, 19.99], [2.91, 3.87, 20.7], [5.15, 1.29, 21.08], [4.1, 3.05, 21.89], [1.72, 4.69, 21.89], [1.49, 2.12, 22.85], [3.83, 0.51, 22.81], [5.41, 3.89, 23.6], [2.7, 1.36, 24.01], [1.93, 5.07, 24.69], [4.02, 2.56, 24.81], [5.35, 15.42, 25.42], [1.66, 2.62, 25.55], [2.93, 3.95, 26.34], [0.24, 1.26, 26.35], [4.05, 2.74, 27.54], [2.41, 5.68, 27.04], [2.18, 7.56, 6.58], [4.16, 5.35, 6.58], [5.94, 9.03, 7.54], [3.17, 6.45, 7.67], [2.36, 10.37, 8.43], [4.5, 7.69, 8.43], [4.21, 5.13, 9.24], [2.12, 7.77, 9.24], [3.43, 9.03, 9.93], [5.68, 6.45, 10.29], [4.6, 8.2, 11.12], [2.27, 9.87, 11.11], [1.98, 7.27, 12.0], [4.36, 5.63, 12.0], [0.92, 9.03, 12.81], [3.17, 6.45, 13.19], [2.39, 10.32, 13.9], [4.48, 7.74, 13.9], [4.22, 5.16, 14.62], [2.12, 7.74, 14.62], [3.43, 9.03, 15.33], [5.68, 6.45, 15.71], [4.63, 8.21, 16.52], [2.24, 9.85, 16.52], [1.98, 7.27, 17.38], [4.36, 5.63, 17.38], [0.92, 9.03, 18.19], [3.17, 6.45, 18.56], [2.39, 10.32, 19.28], [4.48, 7.74, 19.28], [4.22, 5.16, 19.99], [2.12, 7.74, 19.99], [3.43, 9.03, 20.7], [5.68, 6.45, 21.08], [4.63, 8.21, 21.89], [2.24, 9.85, 21.89], [2.0, 7.24, 22.78], [4.35, 5.64, 22.78], [5.94, 8.99, 23.53], [3.15, 6.39, 23.96], [2.35, 10.35, 24.7], [4.42, 7.72, 24.72], [4.35, 5.06, 25.39], [2.01, 7.84, 25.34], [3.38, 9.02, 26.06], [5.61, 6.48, 26.36], [4.5, 8.2, 27.37], [2.32, 9.91, 27.4], [2.7, 12.72, 6.58], [4.69, 10.52, 6.58], [6.47, 14.2, 7.54], [3.7, 11.61, 7.67], [1.31, 0.05, 8.43], [5.03, 12.85, 8.43], [4.74, 10.29, 9.24], [2.65, 12.93, 9.24], [3.96, 14.19, 9.93], [6.21, 11.61, 10.29], [5.13, 13.36, 11.12], [2.79, 15.03, 11.11], [2.51, 12.43, 12.0], [4.89, 10.79, 12.0], [1.45, 14.19, 12.81], [3.7, 11.61, 13.19], [2.92, 15.48, 13.9], [5.01, 12.9, 13.9], [4.75, 10.32, 14.62], [2.65, 12.9, 14.62], [3.96, 14.19, 15.33], [6.21, 11.61, 15.71], [5.15, 13.37, 16.52], [2.77, 15.01, 16.52], [2.51, 12.43, 17.38], [4.89, 10.79, 17.38], [1.45, 14.19, 18.19], [3.7, 11.61, 18.56], [2.92, 15.48, 19.28], [5.01, 12.9, 19.28], [4.75, 10.32, 19.99], [2.65, 12.9, 19.99], [3.96, 14.19, 20.7], [6.21, 11.61, 21.08], [5.15, 13.37, 21.89], [2.77, 15.01, 21.89], [2.52, 12.44, 22.77], [4.86, 10.78, 22.77], [1.46, 14.22, 23.52], [3.68, 11.6, 23.92], [1.39, 0.03, 24.7], [4.99, 12.88, 24.65], [4.71, 10.3, 25.41], [2.61, 12.92, 25.4], [3.99, 14.16, 26.02], [6.18, 11.59, 26.36], [5.06, 13.23, 27.27], [2.91, 15.01, 27.35], [0.78, 2.82, 39.5], [4.87, 4.22, 37.35], [4.11, 2.8, 36.31], [0.75, 2.79, 35.24], [4.83, 4.18, 33.15], [0.77, 2.82, 31.11], [4.07, 2.84, 30.21], [4.81, 4.13, 28.97], [3.2, 4.23, 39.5], [2.27, 5.63, 37.35], [1.51, 4.21, 36.31], [3.18, 4.2, 35.24], [2.23, 5.58, 33.16], [3.15, 4.25, 31.08], [1.49, 4.21, 29.96], [2.3, 5.57, 28.92], [3.03, 7.05, 39.5], [2.1, 8.44, 37.35], [1.34, 7.03, 36.31], [3.01, 7.01, 35.24], [2.09, 8.37, 33.17], [3.0, 6.96, 31.06], [1.36, 7.01, 29.97], [2.09, 8.56, 29.08], [0.61, 5.64, 39.5], [4.7, 7.04, 37.35], [3.94, 5.62, 36.31], [0.59, 5.6, 35.24], [4.66, 6.97, 33.16], [0.6, 5.6, 31.04], [3.96, 5.61, 29.94], [4.7, 7.14, 29.05], [2.86, 9.86, 39.5], [1.93, 11.26, 37.35], [1.18, 9.84, 36.31], [2.84, 9.83, 35.24], [1.93, 11.23, 33.17], [2.88, 9.84, 31.16], [1.15, 9.83, 30.15], [2.0, 11.12, 29.05], [5.46, 8.45, 39.5], [4.53, 9.85, 37.35], [3.77, 8.43, 36.31], [5.44, 8.42, 35.24], [4.53, 9.81, 33.17], [5.45, 8.37, 31.14], [3.73, 8.43, 30.13], [4.57, 9.75, 29.06], [2.7, 12.68, 39.5], [1.77, 14.07, 37.35], [6.03, 12.66, 36.31], [2.68, 12.64, 35.24], [1.73, 14.04, 33.12], [2.72, 12.64, 31.05], [6.13, 12.65, 29.96], [1.86, 14.14, 28.94], [5.29, 11.27, 39.5], [4.36, 12.67, 37.35], [3.6, 11.25, 36.31], [5.27, 11.23, 35.24], [4.36, 12.63, 33.14], [5.31, 11.28, 31.1], [3.67, 11.22, 30.02], [4.47, 12.62, 29.03], [0.94, 0.01, 39.5], [5.03, 1.41, 37.35], [5.86, 15.47, 36.31], [2.51, 15.46, 35.24], [5.01, 1.34, 33.15], [2.47, 15.46, 31.03], [4.23, 0.02, 29.94], [4.89, 1.56, 29.06], [5.12, 14.08, 39.5], [4.19, 15.48, 37.35], [3.43, 14.06, 36.31], [5.1, 14.05, 35.24], [4.15, 15.41, 33.14], [5.13, 14.06, 31.01], [3.46, 14.05, 29.97], [2.49, 0.09, 29.0], [3.37, 1.42, 39.5], [2.44, 2.81, 37.35], [1.68, 1.4, 36.31], [3.35, 1.38, 35.24], [2.4, 2.78, 33.16], [3.3, 1.37, 31.13], [1.62, 1.45, 30.01], [2.53, 2.83, 28.96]], "relaxed_positions_A": [[1.65, 2.39, 6.58], [3.64, 0.19, 6.58], [5.41, 3.87, 7.54], [2.64, 1.29, 7.67], [1.84, 5.21, 8.43], [3.97, 2.53, 8.43], [5.27, 15.45, 9.24], [1.6, 2.61, 9.24], [2.91, 3.87, 9.93], [5.15, 1.29, 10.29], [4.07, 3.03, 11.12], [1.74, 4.71, 11.11], [1.45, 2.11, 12.0], [3.83, 0.47, 12.0], [0.4, 3.87, 12.81], [2.64, 1.29, 13.19], [1.86, 5.16, 13.9], [3.95, 2.58, 13.9], [3.69, 0.0, 14.62], [1.6, 2.58, 14.62], [2.91, 3.87, 15.33], [5.15, 1.29, 15.71], [4.1, 3.05, 16.52], [1.72, 4.69, 16.52], [1.45, 2.11, 17.38], [3.83, 0.47, 17.38], [0.4, 3.87, 18.19], [2.64, 1.29, 18.56], [1.86, 5.16, 19.28], [3.95, 2.58, 19.28], [3.69, 0.0, 19.99], [1.6, 2.58, 19.99], [2.91, 3.87, 20.7], [5.15, 1.29, 21.08], [4.1, 3.05, 21.89], [1.72, 4.69, 21.89], [1.47, 2.11, 22.8], [3.85, 0.49, 22.77], [5.41, 3.86, 23.61], [2.69, 1.3, 23.96], [1.93, 5.09, 24.58], [3.99, 2.53, 24.75], [5.38, 15.36, 25.35], [1.6, 2.67, 25.46], [2.9, 3.92, 26.25], [0.18, 1.24, 26.25], [4.09, 2.8, 27.46], [2.27, 5.57, 26.94], [2.18, 7.56, 6.58], [4.16, 5.35, 6.58], [5.94, 9.03, 7.54], [3.17, 6.45, 7.67], [2.36, 10.37, 8.43], [4.5, 7.69, 8.43], [4.21, 5.13, 9.24], [2.12, 7.77, 9.24], [3.43, 9.03, 9.93], [5.68, 6.45, 10.29], [4.6, 8.2, 11.12], [2.27, 9.87, 11.11], [1.98, 7.27, 12.0], [4.36, 5.63, 12.0], [0.92, 9.03, 12.81], [3.17, 6.45, 13.19], [2.39, 10.32, 13.9], [4.48, 7.74, 13.9], [4.22, 5.16, 14.62], [2.12, 7.74, 14.62], [3.43, 9.03, 15.33], [5.68, 6.45, 15.71], [4.63, 8.21, 16.52], [2.24, 9.85, 16.52], [1.98, 7.27, 17.38], [4.36, 5.63, 17.38], [0.92, 9.03, 18.19], [3.17, 6.45, 18.56], [2.39, 10.32, 19.28], [4.48, 7.74, 19.28], [4.22, 5.16, 19.99], [2.12, 7.74, 19.99], [3.43, 9.03, 20.7], [5.68, 6.45, 21.08], [4.63, 8.21, 21.89], [2.24, 9.85, 21.89], [1.98, 7.26, 22.72], [4.37, 5.62, 22.74], [5.93, 9.04, 23.53], [3.14, 6.4, 23.89], [2.39, 10.38, 24.63], [4.44, 7.7, 24.63], [4.35, 5.04, 25.36], [2.03, 7.84, 25.28], [3.4, 9.05, 25.98], [5.59, 6.53, 26.25], [4.45, 8.12, 27.26], [2.4, 10.0, 27.32], [2.7, 12.72, 6.58], [4.69, 10.52, 6.58], [6.47, 14.2, 7.54], [3.7, 11.61, 7.67], [1.31, 0.05, 8.43], [5.03, 12.85, 8.43], [4.74, 10.29, 9.24], [2.65, 12.93, 9.24], [3.96, 14.19, 9.93], [6.21, 11.61, 10.29], [5.13, 13.36, 11.12], [2.79, 15.03, 11.11], [2.51, 12.43, 12.0], [4.89, 10.79, 12.0], [1.45, 14.19, 12.81], [3.7, 11.61, 13.19], [2.92, 15.48, 13.9], [5.01, 12.9, 13.9], [4.75, 10.32, 14.62], [2.65, 12.9, 14.62], [3.96, 14.19, 15.33], [6.21, 11.61, 15.71], [5.15, 13.37, 16.52], [2.77, 15.01, 16.52], [2.51, 12.43, 17.38], [4.89, 10.79, 17.38], [1.45, 14.19, 18.19], [3.7, 11.61, 18.56], [2.92, 15.48, 19.28], [5.01, 12.9, 19.28], [4.75, 10.32, 19.99], [2.65, 12.9, 19.99], [3.96, 14.19, 20.7], [6.21, 11.61, 21.08], [5.15, 13.37, 21.89], [2.77, 15.01, 21.89], [2.52, 12.44, 22.7], [4.88, 10.8, 22.72], [1.5, 14.2, 23.59], [3.71, 11.67, 23.9], [1.41, 0.05, 24.71], [5.03, 12.91, 24.59], [4.8, 10.23, 25.29], [2.58, 13.02, 25.27], [4.05, 14.15, 26.2], [6.25, 11.61, 26.22], [4.45, 12.44, 26.95], [2.66, 14.99, 27.26], [0.76, 2.83, 39.4], [4.85, 4.23, 37.25], [4.09, 2.81, 36.2], [0.74, 2.79, 35.14], [4.82, 4.17, 33.07], [0.76, 2.8, 31.01], [4.05, 2.83, 30.11], [4.77, 4.11, 28.91], [3.18, 4.24, 39.4], [2.25, 5.63, 37.25], [1.5, 4.22, 36.2], [3.16, 4.2, 35.14], [2.2, 5.56, 33.08], [3.13, 4.24, 31.0], [1.48, 4.2, 29.86], [2.28, 5.58, 28.85], [3.02, 7.05, 39.4], [2.09, 8.45, 37.25], [1.33, 7.03, 36.2], [3.0, 7.02, 35.14], [2.08, 8.37, 33.09], [2.99, 6.97, 31.0], [1.34, 7.02, 29.9], [2.08, 8.53, 29.03], [0.59, 5.64, 39.4], [4.68, 7.04, 37.25], [3.92, 5.62, 36.2], [0.57, 5.61, 35.14], [4.64, 6.94, 33.08], [0.58, 5.6, 30.95], [3.93, 5.61, 29.87], [4.67, 7.14, 28.97], [2.85, 9.87, 39.4], [1.92, 11.26, 37.25], [1.16, 9.85, 36.2], [2.83, 9.83, 35.14], [1.89, 11.24, 33.08], [2.84, 9.87, 31.1], [1.13, 9.84, 30.05], [1.97, 11.13, 28.96], [5.44, 8.46, 39.4], [4.51, 9.86, 37.25], [3.75, 8.44, 36.2], [5.42, 8.42, 35.14], [4.51, 9.81, 33.09], [5.43, 8.39, 31.08], [3.71, 8.44, 30.08], [4.51, 9.76, 29.04], [2.68, 12.68, 39.4], [1.75, 14.08, 37.25], [6.01, 12.66, 36.2], [2.66, 12.65, 35.14], [1.71, 14.02, 33.04], [2.68, 12.66, 30.94], [6.06, 12.64, 29.82], [1.8, 14.13, 28.85], [5.27, 11.27, 39.4], [4.34, 12.67, 37.25], [3.59, 11.25, 36.2], [5.25, 11.24, 35.14], [4.31, 12.62, 33.05], [5.28, 11.29, 31.0], [3.64, 11.24, 29.94], [4.4, 12.62, 28.85], [0.93, 0.01, 39.4], [5.02, 1.41, 37.25], [5.84, 15.48, 36.2], [2.49, 15.46, 35.14], [4.98, 1.33, 33.05], [2.47, 15.48, 30.93], [4.22, 0.01, 29.82], [4.87, 1.56, 28.96], [5.11, 14.09, 39.4], [4.18, 15.49, 37.25], [3.42, 14.07, 36.2], [5.09, 14.06, 35.14], [4.12, 15.4, 33.05], [5.11, 14.08, 30.91], [3.45, 14.04, 29.88], [2.5, -0.04, 28.78], [3.35, 1.42, 39.4], [2.42, 2.82, 37.25], [1.66, 1.4, 36.2], [3.33, 1.39, 35.14], [2.39, 2.74, 33.08], [3.25, 1.33, 30.99], [1.61, 1.43, 29.85], [2.52, 2.81, 28.86]], "largest_force_eV_per_A": 0.039}, "notes_on_the_results": {"warnings": ["The joined cell has rearranged, moving an atom of O in LuTaO₄ by 1.2 Å, and another search could end elsewhere."]}, "run_times": ["structure search with the learned potential PET-MAD and D3 (232 atoms): 549 s on 16 vCPUs (Intel Xeon).", "r²SCAN+rVV10 potentials and edges of a bulk crystal in our DFT code (12 atoms): 5 s on 16 vCPUs (AMD EPYC).", "HSE06 band edges of a bulk crystal in our DFT code (12 atoms): 39 s on 16 vCPUs (AMD EPYC).", "r²SCAN+rVV10 relaxation of a slab in our DFT code, 6 runs (144 to 232 atoms): 709 to 25,047 s each on 16 vCPUs (AMD EPYC, Intel Xeon).", "r²SCAN+rVV10 single point of a slab in our DFT code, 3 runs (144 to 232 atoms): 668 to 4,015 s each on 16 vCPUs (Intel Xeon).", "r²SCAN+rVV10 relaxation of a slab in our DFT code, 2 runs (88 atoms): 133 to 272 s each on 16 vCPUs (Intel Xeon).", "r²SCAN+rVV10 single point of a slab in our DFT code, 2 runs (88 atoms): 119 to 146 s each on 16 vCPUs (Intel Xeon)."]}